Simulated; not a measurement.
{"series": "O replaced by 2 X (2.3 per nm², or 1/2 for each (1×1) cell of the unreconstructed face), on bare rutile SnO₂(110)", "what_changes": "the halogen X", "about": "These values are gathered from the members' own records, and the series may have further members that aren't given here. A pair of members is compared in the methods that have both. The methods disagree on it if two put it in opposite orders, each by more than any stated margin, and it's otherwise too close to tell if one is within that margin. Signs are counted likewise. A percentage is null where the mean size is within the margin. Agreement between methods doesn't show that they're right.", "quantities": [{"quantity": "the mean energy of O(surface) + 2 HX(g) → 2 X(surface) + H₂O(g), in eV", "methods_and_checks": ["r²SCAN+rVV10, on the lowest structures that a search on learned potentials and DFT's relaxations found. A mean or a change counts from the starting surface. RPBE, rev-vdW-DF2 and HSE06 are single points on the r²SCAN+rVV10 structures and lattice, and of those only rev-vdW-DF2 has dispersion. The cell keeps the untreated lattice, so a modified layer can be strained. Energies have no zero-point, thermal or spin–orbit terms, and none is a barrier. These values haven't been checked against measurements."], "members": [{"member": "F", "note": "The added atoms lie on the surface, and break none of its back bonds.", "r²SCAN+rVV10": -2.15, "RPBE": -1.47, "rev-vdW-DF2": -1.75, "HSE06": -1.87}, {"member": "Cl", "note": "The added atoms lie on the surface, and break none of its back bonds.", "r²SCAN+rVV10": -2.29, "RPBE": -1.31, "rev-vdW-DF2": -1.96, "HSE06": -1.96}, {"member": "Br", "note": "The added atoms lie on the surface, and break none of its back bonds.", "r²SCAN+rVV10": -2.49, "RPBE": -1.41, "rev-vdW-DF2": -2.16, "HSE06": -2.11}], "agreement": {"margin": 0.03, "all methods": {"on_each_member's_sign": {"agree": 3, "disagree": 0}, "on_each_pair's_order": {"agree": 1, "disagree": 2}}, "RPBE against r²SCAN+rVV10": {"on_each_member's_sign": {"agree": 3, "disagree": 0}, "on_each_pair's_order": {"agree": 1, "disagree": 2}, "mean_difference": 0.913, "mean_absolute_difference_as_percent_of_the_mean_size": 39.5, "mean_absolute_difference_in_changes_between_members_as_percent_of_their_mean_size": 117.6}, "rev-vdW-DF2 against r²SCAN+rVV10": {"on_each_member's_sign": {"agree": 3, "disagree": 0}, "on_each_pair's_order": {"agree": 3, "disagree": 0}, "mean_difference": 0.353, "mean_absolute_difference_as_percent_of_the_mean_size": 15.3, "mean_absolute_difference_in_changes_between_members_as_percent_of_their_mean_size": 20.6}, "HSE06 against r²SCAN+rVV10": {"on_each_member's_sign": {"agree": 3, "disagree": 0}, "on_each_pair's_order": {"agree": 3, "disagree": 0}, "mean_difference": 0.33, "mean_absolute_difference_as_percent_of_the_mean_size": 14.3, "mean_absolute_difference_in_changes_between_members_as_percent_of_their_mean_size": 29.4}}}, {"quantity": "the rise of the vacuum level over the slab's inside, in eV", "methods_and_checks": ["r²SCAN+rVV10, on the lowest structures that a search on learned potentials and DFT's relaxations found. A mean or a change counts from the starting surface. RPBE, rev-vdW-DF2 and HSE06 are single points on the r²SCAN+rVV10 structures and lattice, and of those only rev-vdW-DF2 has dispersion. The cell keeps the untreated lattice, so a modified layer can be strained. Energies have no zero-point, thermal or spin–orbit terms, and none is a barrier. These values haven't been checked against measurements."], "members": [{"member": "F", "r²SCAN+rVV10": 0.83, "RPBE": 0.86, "rev-vdW-DF2": 0.85, "HSE06": 0.85}, {"member": "Cl", "r²SCAN+rVV10": 0.36, "RPBE": 0.44, "rev-vdW-DF2": 0.34, "HSE06": 0.34}, {"member": "Br", "r²SCAN+rVV10": 0.1, "RPBE": 0.15, "rev-vdW-DF2": 0.03, "HSE06": 0.06}], "agreement": {"margin": 0.03, "all methods": {"on_each_member's_sign": {"agree": 2, "disagree": 0, "too_close_to_tell": 1}, "on_each_pair's_order": {"agree": 3, "disagree": 0}}, "RPBE against r²SCAN+rVV10": {"on_each_member's_sign": {"agree": 3, "disagree": 0}, "on_each_pair's_order": {"agree": 3, "disagree": 0}, "mean_difference": 0.0533, "mean_absolute_difference_as_percent_of_the_mean_size": 12.4, "mean_absolute_difference_in_changes_between_members_as_percent_of_their_mean_size": 6.8}, "rev-vdW-DF2 against r²SCAN+rVV10": {"on_each_member's_sign": {"agree": 2, "disagree": 0, "too_close_to_tell": 1}, "on_each_pair's_order": {"agree": 3, "disagree": 0}, "mean_difference": -0.0233, "mean_absolute_difference_as_percent_of_the_mean_size": 8.5, "mean_absolute_difference_in_changes_between_members_as_percent_of_their_mean_size": 12.3}, "HSE06 against r²SCAN+rVV10": {"on_each_member's_sign": {"agree": 3, "disagree": 0}, "on_each_pair's_order": {"agree": 3, "disagree": 0}, "mean_difference": -0.0133, "mean_absolute_difference_as_percent_of_the_mean_size": 6.2, "mean_absolute_difference_in_changes_between_members_as_percent_of_their_mean_size": 8.2}}}, {"quantity": "the energy to take off SnX₄(g), in eV", "methods_and_checks": ["r²SCAN+rVV10. Each value is one local removal from the lowest structure that a search found, with ligands from within 5 Å. What stays behind was only relaxed, so a value is an upper bound, and can jump by several eV between members with the atom that was within reach and how well its hole heals. All the methods share those structures, so their agreement doesn't make such a jump a trend in etching. None has been checked against a measurement. RPBE, rev-vdW-DF2 and HSE06 are single points on the r²SCAN+rVV10 structures and lattice, and of those only rev-vdW-DF2 has dispersion. The cell keeps the untreated lattice, so a modified layer can be strained. Energies have no zero-point, thermal or spin–orbit terms, and none is a barrier."], "members": [{"member": "F", "note": "Bonds cut: 5 Sn–O and 5 Sn–F. It had 1 of its 4 ligands, and took 3 from other atoms.", "r²SCAN+rVV10": 7.01, "RPBE": 3.69, "rev-vdW-DF2": 5.64, "HSE06": 5.67}, {"member": "Cl", "note": "Bonds cut: 5 Sn–O and 6 Sn–Cl. It had 1 of its 4 ligands, and took 3 from other atoms.", "r²SCAN+rVV10": 9.14, "RPBE": 4.58, "rev-vdW-DF2": 7.55, "HSE06": 7.35}, {"member": "Br", "note": "Bonds cut: 5 Sn–O and 6 Sn–Br. It had 1 of its 4 ligands, and took 3 from other atoms.", "r²SCAN+rVV10": 8.72, "RPBE": 3.94, "rev-vdW-DF2": 7.13, "HSE06": 6.79}], "agreement": {"margin": 0.03, "all methods": {"on_each_member's_sign": {"agree": 3, "disagree": 0}, "on_each_pair's_order": {"agree": 3, "disagree": 0}}, "RPBE against r²SCAN+rVV10": {"on_each_member's_sign": {"agree": 3, "disagree": 0}, "on_each_pair's_order": {"agree": 3, "disagree": 0}, "mean_difference": -4.22, "mean_absolute_difference_as_percent_of_the_mean_size": 50.9, "mean_absolute_difference_in_changes_between_members_as_percent_of_their_mean_size": 68.5}, "rev-vdW-DF2 against r²SCAN+rVV10": {"on_each_member's_sign": {"agree": 3, "disagree": 0}, "on_each_pair's_order": {"agree": 3, "disagree": 0}, "mean_difference": -1.52, "mean_absolute_difference_as_percent_of_the_mean_size": 18.3, "mean_absolute_difference_in_changes_between_members_as_percent_of_their_mean_size": 10.3}, "HSE06 against r²SCAN+rVV10": {"on_each_member's_sign": {"agree": 3, "disagree": 0}, "on_each_pair's_order": {"agree": 3, "disagree": 0}, "mean_difference": -1.69, "mean_absolute_difference_as_percent_of_the_mean_size": 20.3, "mean_absolute_difference_in_changes_between_members_as_percent_of_their_mean_size": 27.7}}}]}